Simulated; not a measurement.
{"formula": "BaSbO2At", "space_group": "Cmcm", "property": "band gap", "method": {"name": "HSE06, without phonons or spin–orbit coupling, but for the values that name the coupling", "program": "dft", "known_error": "We have no test against measurement on compounds of Po or At, and in our tests on 56 of Tl, Pb or Bi, HSE06 without spin–orbit coupling missed the measured gap by 0.5 eV on average, and was usually too wide."}, "notes": ["HSE06's band edges were sought on its k-mesh, at points where the ground state's bands lie at or near their edges, and where its own levels pointed to a narrower gap. So a place that symmetry doesn't fix is usually taken from those bands, and is only rough.", "The change that spin–orbit coupling makes to the gap is from HSE06 made self-consistent with it.", "In our tests on 16 gaps under 4 eV, HSE06 with the coupling was 0.2 eV narrower than measured on average, and it can be 1 eV narrower in an ionic crystal.", "Coordinates of k are in the reciprocal axes of the conventional cell.", "The remaining notes are on the crystal's structure and ground state.", "Nearly all the compounds of At from which the hull is built are copies of like elements' compounds, so a missing competing phase is likelier than usual.", "Spin–orbit coupling, left out unless a result names it, is strong in At. In our r²SCAN tests it raised four astatides' formation energies by 0.2 eV per At atom, lowered KAtF₄'s by as much, and narrowed the astatides' gaps by up to 0.9 eV."], "values": {"band_gap_eV": 3.42, "gap_type": "indirect", "valence_top_at": "near k = (0.56, 0, 0)", "conduction_bottom_at": "near k = (0.27, 0, 0)", "least_direct_gap_eV": 3.57, "least_direct_gap_at": "near k = (0.33, 0, 0)", "band_gap_with_spin_orbit_eV": 2.8, "least_direct_gap_with_spin_orbit_eV": 2.99}, "structure": {"cell": {"a": 6.074, "b": 14.594, "c": 5.657}, "sites": [["Ba", "4c", 0, 0.103, 0.25], ["Sb", "4c", 0, 0.4386, 0.25], ["O", "8e", 0.2886, 0, 0], ["At", "4c", 0, 0.7498, 0.25]], "relaxed_in": "r²SCAN+rVV10", "starting_structure": "a guess, made by putting other elements into another crystal's structure, with its cell estimated from like compounds, by learned potentials and a fit to DFT's volumes"}, "ground_state": {"method": "r²SCAN+rVV10", "program": "dft", "energy_above_hull_meV_per_atom": 0, "band_gap_eV": 2.84, "band_gap_with_spin_orbit_eV": 2.34, "magnetic_order": "none"}, "notes_on_the_results": {"notes": ["At their nearest, the two edges' k-points lie 0.30 Å⁻¹ apart."]}, "run_times": {"this_property": ["HSE06 single point with band energies, 2 runs (10 atoms): 12 s (3×3×3 k-mesh, bands at 3 k-points) and 19 s (36 k-points, bands at 7 k-points) on 16 vCPUs.", "HSE06+SOC single point with band energies (10 atoms, 3×3×3 k-mesh, bands at 3 k-points): 7.2 min on 16 vCPUs (Intel Xeon).", "Together these used 2.1 vCPU-hours."]}}